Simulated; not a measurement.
{"property": "nucleation of a metal on a surface: a small cluster, flat against heaped", "metal": "Sn", "atoms": 5, "substrate": "monolayer WSe₂", "series": ["Sn clusters on monolayer WSe₂, by the number of atoms", "Clusters of 5 atoms on monolayer WSe₂, by the metal", "Clusters of 5 Sn atoms, by the substrate"], "slab": "It's one free-standing layer. Its cell has 48 atoms.", "method": "Plane-wave PAW DFT, with a dipole correction, a 2×2 k-mesh and 0.03 eV of Gaussian smearing, from which the energies are extrapolated to none. r²SCAN+rVV10 (cutoff 450 eV) chose the structures. PBEsol (420 eV) and rev-vdW-DF2 (420 eV) relaxed those again wherever they give a value, with no wider search. Each of these has its own lattice constant. In the DFT code each final energy had a search for lower electronic states with collinear spins, which doesn't try every magnetic order. There is no spin–orbit, zero-point or thermal term, and no vibrations were calculated. The free atom is in each method's lowest state, which needn't be the real atom's.", "search": "The learned potentials PET-MAD-S v1.6.0 and PET-OMat-S v1.0.0 (with D3) and a third one relaxed 470 random, grown and altered starts, and any that split or came within 4.3 Å of its periodic image was dropped. r²SCAN+rVV10 at 450 eV on a 1×1 k-mesh shifted off Γ began to relax 17 of their low structures, and went on with 8, of which 4 had the full settings. A potential also chose some of the relaxations' steps, but every structure here ends on DFT's own forces (at most 0.06 eV/Å, or 0.08 in the other relaxed methods).", "definitions": "A cluster is heaped if an atom sits on top of others, or stands over 1.2 Å above one and clearly further from the slab, so an upright one counts. Any other is called flat, and can be tilted, puckered or even three-dimensional. Either may be a saddle. One under which a bond of the slab has parted counts apart, as reacted. Reactions, alloying and defects weren't searched for. But for their difference, the energies are of the lower of flat and heaped, and a positive binding is a gain.", "known_errors": "This method missed our own marks against measurements. In r²SCAN+rVV10, dimers' binding on metals had a median error of 47% (0.09 eV; always guessing the measured median gives 34%), too strong in 6 of 14, with the right sign in 10 of 11 changes over 0.1 eV. Lone atoms' binding, nearly all on metals, had a median error of 26% (0.53 eV; always guessing the measured median gives 15%), too strong in 21 of 26, with the right sign in 48 of 62 changes over 0.1 eV. Whether the flat cluster of six is the lower gave the observed wetting in 50 of 59 pairs, and wrongly said 'wets' in 9 and 'does not wet' in 0, while guessing that metals alone are wetted gets 50. No nitride, silica or passivated face was among these. A search of twice the effort from another seed, on 25 random pairs of this sort, ended over 0.1 eV lower for 8 of 129 structures and as much higher for 1 (by at most 1.2 eV, or 11% of that one's binding against free atoms). It found 6 forms that the first hadn't, and missed 3. With a denser mesh (and a metal one layer thicker) or a wider sheet, the binding per atom of 12 clusters of four against free atoms moved by at most 0.09 eV (2%). Heaped less flat moved by at most 0.11 eV (10% of its mean size), but for one case whose new search missed the lowest heap, by 2.0 eV.", "doubts": ["Some of these results are doubtful; see the notes after them."], "energies_eV": {"heaped less flat, for the whole cluster (positive if flat is lower)": {"r²SCAN+rVV10": -0.84, "rev-vdW-DF2": -0.84}, "binding per atom, against lone adatoms": {"r²SCAN+rVV10": 1.66, "PBEsol": 1.82, "rev-vdW-DF2": 1.65}, "binding of the last atom, against a lone adatom": {"r²SCAN+rVV10": 2.22, "PBEsol": 2.5, "rev-vdW-DF2": 2.16}, "binding per atom, against free atoms": {"r²SCAN+rVV10": 2.64, "PBEsol": 2.81, "rev-vdW-DF2": 2.63}, "binding against two clusters, of 3 and 2 atoms": {"r²SCAN+rVV10": 3.07, "PBEsol": 3.08, "rev-vdW-DF2": 2.83}}, "agreement_on_the_sign": {"heaped less flat, for the whole cluster (positive if flat is lower)": "all 2 methods agree", "binding per atom, against lone adatoms": "all 3 methods agree"}, "changes_of_form": ["In PBEsol the flat cluster became heaped."], "structures_in_r²SCAN+rVV10": {"surface_cell_ang": [[13.2, 0.0], [6.6, 11.43]], "flat": {"shape": "planar", "raised_atoms": 0, "distances_between_neighbours_ang": [2.82, 2.85, 2.9, 2.91, 2.93, 2.96, 2.98], "each_atom's_nearest_in_the_slab_ang": ["Se 3.58", "Se 3.17", "Se 3.35", "Se 3.52", "Se 3.56"], "heights_over_the_clean_slab's_highest_atom_but_H_ang": [3.52, 3.13, 3.13, 3.46, 3.46], "largest_move_of_a_slab_atom_but_H_ang": 0.02, "bader_charge_e": 0.24, "atoms'_Hirshfeld_moments_muB": [0.0, -0.2, -0.6, -0.3, -0.6], "moment_of_the_cell_muB": -2.0, "highest_filled_and_lowest_empty_level_on_the_mesh_from_the_vacuum_eV": [-4.53, -4.03], "binding_within_the_cluster_lifted_off_and_frozen_eV": 11.34, "binding_of_that_frozen_cluster_to_the_slab_eV": 1.0, "distance_to_its_periodic_image_ang": 7.8, "atoms_from_its_middle_ang": ["Sn 0.25 1.01 0.18", "Sn 1.06 -1.83 -0.21", "Sn -2.51 1.65 -0.21", "Sn -1.77 -1.15 0.12", "Sn 2.98 0.32 0.12"], "nearest_slab_atoms_ang": ["Se 1.35 -1.72 -3.36", "Se -3.59 1.14 -3.34", "Se -1.94 -1.72 -3.34", "Se 3.01 1.14 -3.35", "Se -0.29 1.15 -3.36"]}, "heaped": {"shape": "three-dimensional", "raised_atoms": 2, "distances_between_neighbours_ang": [2.82, 2.82, 2.82, 2.82, 2.82, 2.82, 3.53, 3.76], "each_atom's_nearest_in_the_slab_ang": ["Se 3.14", "Se 4.67", "Se 3.53", "Se 4.43", "Se 6.45"], "heights_over_the_clean_slab's_highest_atom_but_H_ang": [2.98, 4.3, 3.13, 4.09, 6.38], "largest_move_of_a_slab_atom_but_H_ang": 0.02, "bader_charge_e": 0.13, "atoms'_Hirshfeld_moments_muB": [0.0, 0.0, 0.0, 0.0, 0.0], "moment_of_the_cell_muB": 0.0, "highest_filled_and_lowest_empty_level_on_the_mesh_from_the_vacuum_eV": [-5.19, -3.57], "binding_within_the_cluster_lifted_off_and_frozen_eV": 12.37, "binding_of_that_frozen_cluster_to_the_slab_eV": 0.81, "distance_to_its_periodic_image_ang": 9.7, "atoms_from_its_middle_ang": ["Sn -1.57 -0.93 -1.20", "Sn 0.84 -1.55 0.12", "Sn 1.72 0.86 -1.04", "Sn -0.84 1.55 -0.09", "Sn -0.15 0.07 2.21"], "nearest_slab_atoms_ang": ["Se -0.72 -0.52 -4.19", "Se 2.57 -0.52 -4.18", "Se 0.92 2.34 -4.18"]}}, "lone_adatom": {"binding_against_the_free_atom_eV": {"r²SCAN+rVV10": 0.98, "PBEsol": 0.99, "rev-vdW-DF2": 0.98}, "in_r²SCAN+rVV10": {"each_atom's_nearest_in_the_slab_ang": ["Se 2.69"], "heights_over_the_clean_slab's_highest_atom_but_H_ang": [2.65], "largest_move_of_a_slab_atom_but_H_ang": 0.04, "bader_charge_e": 0.18, "atoms'_Hirshfeld_moments_muB": [1.5], "moment_of_the_cell_muB": 2.0, "highest_filled_and_lowest_empty_level_on_the_mesh_from_the_vacuum_eV": [-4.49, -3.51]}}, "free_atom's_unpaired_electrons": {"r²SCAN+rVV10": 2.0, "PBEsol": 2.0, "rev-vdW-DF2": 2.0, "HSE06+D3(BJ)": 2.0}, "clean_slab_in_r²SCAN+rVV10": {"band_edges_from_the_vacuum_on_a_3x3_mesh_through_Gamma_eV": [-5.35, -3.64]}, "other_runs": "Those of the lone adatom, the clean slab and the other references are in this pair's record of two atoms, and each smaller cluster's in its own.", "notes_on_the_results": {"doubts": ["The program questioned the state or energy of the free atom in PBEsol (fractionally_occupied_shell) and the free atom in rev-vdW-DF2 (fractionally_occupied_shell)."]}, "run_times": ["relaxations with a learned potential, and not DFT, 5 runs (53 atoms): 1 to 28 s each on one shared H100.", "search for a cluster's structures on the learned potential PET-MAD-S v1.6.0 (53 atoms): 144 s on 8 vCPUs (Intel Xeon).", "search for a cluster's structures on the learned potential PET-OMat-S v1.0.0 (53 atoms): 204 s on 8 vCPUs (Intel Xeon).", "r²SCAN+rVV10 points of a first look at a cluster, in the DFT code, 7 runs (53 atoms): 95 to 428 s each on 8 vCPUs (AMD EPYC, AMD EPYC 9755, Intel Xeon).", "r²SCAN+rVV10 points of a first look at a cluster (first steps chosen on PET-MAD-S v1.6.0, corrected to them), in the DFT code, 6 runs (53 atoms): 110 to 232 s each on 8 vCPUs (AMD EPYC, Intel Xeon).", "r²SCAN+rVV10 points of a first look at a cluster (first steps chosen on PET-OMat-S v1.0.0, corrected to them), in the DFT code, 4 runs (53 atoms): 94 to 415 s each on 8 vCPUs (AMD EPYC, AMD EPYC 9755, Intel Xeon).", "r²SCAN+rVV10 points that relax a cluster (first steps chosen on PET-OMat-S v1.0.0, corrected to them), in the DFT code, 3 runs (53 atoms): 124 to 424 s each on 8 vCPUs (AMD EPYC, Intel Xeon).", "r²SCAN+rVV10 points that relax a cluster, in the DFT code (53 atoms): 46 s on 8 vCPUs (AMD EPYC).", "r²SCAN+rVV10 points that relax a cluster (first steps chosen on PET-MAD-S v1.6.0, corrected to them), in the DFT code, 3 runs (53 atoms): 60 to 77 s each on 8 vCPUs (AMD EPYC).", "r²SCAN+rVV10 points that relax a cluster, with the search for lower states (first steps chosen on PET-MAD-S v1.6.0, corrected to them), in the DFT code, 2 runs (53 atoms): 598 to 3,463 s each on 16 vCPUs (Intel Xeon).", "r²SCAN+rVV10 points that relax a cluster, with the search for lower states (first steps chosen on PET-OMat-S v1.0.0, corrected to them), in the DFT code (53 atoms): 1,848 s on 16 vCPUs (Intel Xeon).", "r²SCAN+rVV10 points that relax a cluster, with the search for lower states, in the DFT code (53 atoms): 593 s on 16 vCPUs (Intel Xeon).", "PBEsol points that relax a cluster, with the search for lower states (first steps chosen on PET-MAD-S v1.6.0, corrected to them), in the DFT code (53 atoms): 803 s on 16 vCPUs (Intel Xeon).", "rev-vdW-DF2 points that relax a cluster, with the search for lower states (first steps chosen on PET-MAD-S v1.6.0, corrected to them), in the DFT code (53 atoms): 585 s on 16 vCPUs (Intel Xeon 6975P-C).", "r²SCAN+rVV10 single points of a cluster lifted off its slab, with the search for lower states, in the DFT code, 2 runs (5 atoms): 97 to 112 s each on 8 vCPUs (AMD EPYC 9755).", "PBEsol points that relax a cluster, with the search for lower states, in the DFT code (53 atoms): 146 s on 16 vCPUs (AMD EPYC 9755).", "rev-vdW-DF2 points that relax a cluster, with the search for lower states, in the DFT code (53 atoms): 114 s on 16 vCPUs (AMD EPYC)."]}